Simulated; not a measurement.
{"material": "amorphous As₃₈Si₁₄Se₃₇Te₁₁", "family": "chalcogenide glasses", "design": {"Ge": 0, "As": 38, "Sb": 0, "Si": 14, "Ga": 0, "chalcogens": {"Se": 77, "Te": 23}}, "nominal_atomic_percent": {"As": 38, "Si": 14, "Se": 36.96, "Te": 11.04}, "method": "One small cell of this glass, which a learned potential quenched from the melt. r²SCAN-D3 in the DFT code relaxed the atoms without spin, in a cell whose volume the potential had set, and HSE06 was run on the result. A gap lies between a cell's highest filled and lowest empty levels at Γ. The gap without tail states leaves about four orbitals per hundred atoms out of each band. The formation energy is from the elements' crystals, with no correction. The quench is many orders of magnitude faster than any real melt's, and the glass has no hydrogen or pores, so a deposited film may be denser or lighter. This composition may crystallise or unmix when it is really melted. In tests r²SCAN-D3 lowered the potential's resting cells by 20 to 75 meV/atom, so the potential's structures are approximate.", "check_against_measurements": "None of these values has been checked against measurements.", "atoms_in_the_cell": {"As": 30, "Se": 29, "Si": 11, "Te": 9}, "shows_crystalline_order": false, "formation_energy_ev_per_atom": -0.087, "r2scan_gap_ev": 1.028, "r2scan_gap_without_tail_states_ev": 1.637, "hse06_gap_ev": 1.454, "hse06_gap_without_tail_states_ev": 2.096, "relaxation": {"converged": true, "steps": 14, "energy_change_ev": -1.35, "largest_force_left_ev_per_angstrom": 0.046}, "structure_from_the_learned_potential": {"cubic_cell_side_angstrom": 13.554, "positions_angstrom": {"As": [[1.451, 8.043, 7.884], [3.427, 13.511, 12.203], [7.383, 11.25, 2.504], [4.923, 8.56, 9.597], [7.407, 3.456, 8.233], [1.592, 9.963, 11.569], [5.16, 10.558, 12.785], [0.985, 0.45, 12.381], [0.28, 8.49, 4.001], [0.634, 4.159, 10.427], [2.87, 5.235, 10.193], [2.297, 1.168, 2.23], [0.723, 13.144, 1.197], [12.819, 11.753, 4.524], [0.389, 0.057, 5.744], [12.306, 10.517, 6.66], [7.874, 10.188, 9.94], [9.43, 4.87, 8.72], [8.739, 9.182, 12.097], [10.502, 7.199, 1.792], [9.826, 10.79, 2.914], [12.861, 6.691, 2.621], [2.554, 7.935, 10.074], [1.04, 10.528, 7.652], [6.921, 0.193, 2.679], [10.547, 8.464, 10.573], [13.444, 6.446, 11.082], [0.394, 2.69, 2.677], [9.323, 9.321, 4.846], [2.296, 8.804, 1.548]], "Se": [[5.282, 7.394, 3.583], [6.851, 3.952, 2.822], [10.246, 5.477, 6.534], [10.506, 12.48, 4.478], [10.236, 10.817, 13.035], [3.492, 5.104, 1.553], [0.168, 3.775, 6.346], [9.009, 7.234, 3.673], [3.934, 12.144, 0.614], [10.612, 0.823, 12.155], [9.076, 1.062, 2.012], [12.446, 1.022, 1.811], [12.242, 8.273, 5.775], [10.889, 2.213, 4.905], [3.877, 12.287, 4.986], [3.439, 2.207, 5.431], [7.83, 3.254, 12.679], [1.832, 6.702, 4.661], [8.947, 8.326, 8.772], [6.243, 4.976, 9.779], [9.505, 11.938, 9.55], [3.035, 4.866, 7.826], [6.47, 4.549, 6.285], [7.009, 6.461, 0.374], [5.169, 7.849, 7.319], [10.303, 4.763, 1.546], [0.438, 7.52, 0.671], [12.971, 7.147, 8.814], [7.343, 13.141, 12.493]], "Si": [[3.168, 6.976, 2.837], [8.102, 4.557, 0.993], [11.467, 3.573, 6.641], [2.381, 0.388, 4.484], [5.212, 5.621, 7.842], [13.17, 2.11, 4.856], [9.408, 12.503, 11.749], [5.643, 5.731, 2.064], [3.513, 11.332, 11.191], [4.911, 0.535, 5.987], [8.693, 1.249, 13.327]], "Te": [[5.111, 0.526, 8.48], [7.29, 0.781, 5.193], [10.913, 2.712, 8.917], [6.9, 10.38, 4.89], [3.983, 8.237, 13.162], [10.891, 6.075, 11.594], [4.429, 11.163, 8.84], [0.039, 11.286, 9.953], [1.293, 3.061, 12.746]]}}, "structure_relaxed_by_dft": {"cubic_cell_side_angstrom": 13.554, "positions_angstrom": {"As": [[1.667, 8.109, 7.789], [3.393, 0.055, 12.067], [7.389, 11.046, 2.687], [5.162, 8.528, 9.754], [7.317, 3.304, 8.976], [1.809, 9.92, 11.438], [5.145, 10.76, 12.956], [0.954, 0.736, 12.019], [0.077, 8.333, 3.977], [0.84, 4.477, 10.395], [3.092, 5.526, 10.449], [2.127, 1.208, 2.001], [0.405, 13.438, 0.769], [12.854, 11.817, 4.394], [0.325, 0.188, 5.612], [12.612, 10.675, 6.597], [8.152, 10.004, 9.307], [9.719, 3.909, 9.443], [8.554, 9.066, 11.627], [10.246, 7.19, 1.883], [9.823, 10.59, 3.173], [12.686, 6.658, 2.427], [2.755, 8.084, 9.964], [1.39, 10.595, 7.551], [6.753, 13.483, 2.801], [10.775, 8.644, 10.678], [0.089, 6.724, 11.072], [0.385, 2.923, 2.524], [9.119, 9.18, 5.107], [2.288, 8.9, 1.735]], "Se": [[5.165, 7.135, 3.783], [6.718, 3.757, 2.797], [10.316, 5.154, 7.46], [10.53, 12.425, 4.551], [9.432, 10.84, 12.983], [3.365, 5.139, 1.559], [0.15, 3.711, 6.382], [9.246, 6.961, 4.067], [3.779, 12.348, 0.597], [10.421, 0.736, 12.178], [8.845, 0.7, 1.829], [12.297, 1.468, 1.488], [12.096, 8.457, 5.787], [10.859, 2.553, 4.714], [3.749, 12.302, 4.651], [3.442, 2.267, 4.982], [7.591, 3.248, 12.714], [1.635, 6.582, 4.684], [9.644, 8.255, 8.574], [6.687, 5.421, 10.097], [9.559, 11.993, 9.354], [3.508, 4.89, 8.215], [6.815, 4.248, 6.781], [6.892, 6.437, 0.509], [5.54, 7.905, 7.462], [10.188, 4.778, 1.494], [0.309, 7.878, 0.654], [13.217, 7.078, 8.682], [7.04, 13.448, 11.877]], "Si": [[3.045, 6.952, 2.949], [7.974, 4.508, 1.037], [11.491, 3.345, 6.776], [2.242, 0.442, 4.237], [5.671, 5.706, 8.099], [13.124, 2.25, 4.687], [9.124, 12.532, 11.493], [5.532, 5.592, 2.16], [3.669, 11.399, 11.145], [4.681, 0.516, 5.862], [8.385, 1.187, 13.199]], "Te": [[4.261, 0.613, 8.292], [7.136, 0.614, 5.309], [11.067, 1.773, 8.661], [6.697, 10.231, 5.039], [4.059, 8.352, 13.455], [11.168, 6.311, 11.763], [4.829, 11.295, 8.906], [0.188, 11.125, 9.791], [1.494, 3.236, 12.636]]}}, "run_times": ["a learned potential's quench at 0.5 K/ps in LAMMPS, 4 melts to a run, 4 runs (400 atoms): 4,785 to 5,767 s each on 4 vCPUs (AMD EPYC).", "a learned potential's quench of 6 small cells in LAMMPS (79 atoms): 261 s on 4 vCPUs (AMD EPYC).", "r²SCAN-D3 relaxation, 6 runs (78 to 80 atoms): 95 to 400 s each on 16 vCPUs (AMD EPYC, Intel Xeon).", "r²SCAN-D3 single point, 6 runs (78 to 80 atoms): 10 to 20 s each on 16 vCPUs (AMD EPYC, Intel Xeon).", "HSE06 single point, 6 runs (78 to 80 atoms): 26 to 78 s each on 16 vCPUs (AMD EPYC, Intel Xeon)."]}